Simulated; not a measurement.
{"formula": "WRh5Pt2", "space_group": "I4/mmm", "property": "plasma frequency and Fermi velocity", "method": {"name": "r²SCAN", "program": "The DFT code and BoltzTraP2 26.3.1", "known_error": "In our tests on 28 metals, its plasma frequencies missed the measured ones by 13% in the median and were mostly too high, most of all in the magnets Fe and FeSn, at 1.7 and 2.6 times the measured."}, "notes": ["BoltzTraP2 interpolated the bands from 1066 irreducible k-points. The sums over the Fermi surface are at 300 K, without spin–orbit coupling. The plasma frequency is Drude's, unscreened. All electrons are taken to have one mean free path λ, which isn't calculated. Correlations that make electrons heavier are left out."], "structure": {"cell": {"a": 3.848, "c": 15.469}, "sites": [["W", "2a", 0, 0, 0], ["Rh", "2b", 0, 0, 0.5], ["Rh", "8g", 0, 0.5, 0.1188], ["Pt", "4e", 0, 0, 0.2545]], "relaxed_in": "r²SCAN", "starting_structure": "a guess, made by putting other elements into another crystal's structure, and relaxing or resizing it with learned potentials"}, "values": {"plasma_frequency_eV": 5.34, "rms_fermi_velocity_1e5_m_per_s": 5.16, "resistivity_times_mean_free_path_1e-16_ohm_m2": 9.43, "lowest_plasma_frequency_eV": 4.16, "highest_plasma_frequency_eV": 5.84, "resistivity_times_mean_free_path_along_best_axis_1e-16_ohm_m2": 8.06, "resistivity_times_mean_free_path_along_worst_axis_1e-16_ohm_m2": 14.3}, "ground_state": {"method": "r²SCAN", "program": "dft", "energy_above_hull_meV_per_atom": 0, "magnetic_order": "none"}, "notes_on_the_results": {"notes": ["The plasma frequency is 5.84 eV in the ab plane and 4.16 along c, with a root mean square of 5.34. On their own k-mesh, these sums have 0.59 states per eV and atom at the Fermi level.", "The resistivity times λ is 8.06 × 10⁻¹⁶ Ω m² in the ab plane and 14.3 along c, with a harmonic mean of 9.43."]}, "run_times": {"this_property": ["r²SCAN single point with band energies, 2 runs (8 atoms, 400 k-points): 15 s (bands at 72 k-points) and 21 s (bands at 161 k-points) on 4 vCPUs (AMD EPYC).", "r²SCAN single point with band energies, 5 runs (8 atoms, 400 k-points): from 10 s (bands at 320 k-points) to 18 s (bands at 1,066 k-points) on 16 vCPUs (AMD EPYC), summing to 61 s.", "BoltzTraP2, band interpolation and Boltzmann transport, 4 runs (8 atoms): from 6 s (9 bands, 72 irreducible k-points) to 16 s (11 bands, 1,066 irreducible k-points) on 4 vCPUs (AMD EPYC), summing to 39 s.", "Together these used 21 vCPU-minutes."]}}